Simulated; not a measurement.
{"property": "ideal tensile strength", "host": "HfSi2", "host_structure": "C49", "load": "tension along [1 0 0]", "series": ["Ideal strengths of C49 HfSi2", "The ideal strength of C49 crystals in tension along [1 0 0]"], "definition": "The crystal is stretched along [1 0 0], which is z, with its atoms and the other five stresses relaxed. The x axis is along [0 1 0]. The ideal strength is the first peak of the true stress against the engineering strain, along a path that keeps the cell's periodicity and the symmetry that the load leaves. It is an upper bound for a crystal with no defects, and real ones usually fail far below it.", "method": "r²SCAN, PBEsol and RPBE each relaxed the crystal and followed its own path, in VASP 6.6.1 (a patched build), in a cell of 6 atoms with 1,280 k-points and Methfessel–Paxton smearing of 0.2 eV. All values are from plane waves to 600 eV and the PAW datasets Hf_sv_GW and Si. Stresses were corrected for the basis's Pulay stress. An optimiser of ours relaxed whatever the load's symmetry leaves free, until what was left should change the stress by about 1% or 0.02 GPa, though a point, even the peak, can be some 6% high where the crystal is about to give way. The highest point was then nudged, within that symmetry, and relaxed again more tightly. A fall of under 2% or 0.12 GPa isn't counted as a peak. The peak is the highest calculated point, so its strain can be off by half a step, and its stress can be about 2% low. The runs had no spin, and at the highest stress a start from parallel moments found no lower state. r²SCAN's path was tested near its highest stress, and further back if it was unstable there. The test took the phonons by finite displacements (Phonopy), at the 6 wavevectors of a supercell of 36 atoms with 64 k-points, and long waves in every direction from the elastic constants under that stress. It misses instabilities at other wavevectors, and any that has healed by that strain. Wavevectors are in the conventional cell's reciprocal vectors. A long wave's stiffness isn't given where a phonon at Γ is imaginary. There is no spin–orbit coupling, zero-point motion or temperature.", "known_errors": "On the cases calculated so far, the main method missed its check against published measurements, most of them taken from abstracts or at second hand: the limit in tension should be at least the strength of the best whiskers, nanowires and sheets, and was 2.4 times that at the median of 31 axes. But it was over 10% below in 5, mostly fcc metals along [1 1 0], whose measurements are themselves doubtful. Over all, the order was right in 84% of the pairs whose measurements differ by over 30%. In a sample of cases, a finer k-mesh with less smearing moved most peaks by under 1%, but several metals' by up to 7%. Where a curve pauses, the mesh can also decide whether that pause counts as the first peak, and so change the value severalfold. Single points in a second code, our DFT code, on the same structures gave most peak stresses within 2%, and all over 1 GPa within 6%. A metal's first slope is less certain than its peak. ", "peak_stress_GPa": {"r2SCAN": 24.5, "PBEsol": 22.1, "RPBE": 20.9}, "agreement": "The methods span 3.6 GPa, or 16% of their mean size.", "strain_at_the_peak_percent": {"r2SCAN": 22.5, "PBEsol": 20.0, "RPBE": 21.0}, "how_the_path_ends": {"r2SCAN, PBEsol and RPBE": "The stress passes through a smooth peak."}, "earlier_instability": "In r²SCAN the path becomes unstable at about 10.2% strain and 17.1 GPa, which is 70% of its highest stress, by a soft phonon at Γ. Beyond that the crystal would leave this path. It may fail there, or turn into a less symmetric form that carries more, which wasn't followed.", "peak_stress_over_modulus_under_this_load_r2SCAN": 0.116, "unstrained_crystal": {"space_group": "Cmcm (63)", "conventional_cell_to_which_the_indices_refer": {"r2SCAN": {"a_ang": 3.656, "b_ang": 14.596, "c_ang": 3.642}, "PBEsol": {"a_ang": 3.654, "b_ang": 14.371, "c_ang": 3.639}, "RPBE": {"a_ang": 3.704, "b_ang": 14.72, "c_ang": 3.676}}, "modulus_under_this_load_from_the_elastic_constants_r2SCAN_GPa": 211, "the_same_from_a_parabola_through_the_path's_first_three_points_r2SCAN_GPa": 211, "structure_r2SCAN": {"cell_ang": [[-7.298, 0.0, 1.828], [7.298, 0.0, 1.828], [0.0, 3.642, 0.0]], "atoms_ang": ["Hf -5.754 0.910 1.828", "Hf 5.754 2.731 1.828", "Si 3.646 0.910 1.828", "Si -3.646 2.731 1.828", "Si -0.774 0.910 1.828", "Si 0.774 2.731 1.828"]}}, "path_r2SCAN": {"columns": ["strain_percent", "stress_GPa", "energy_meV_per_atom", "volume_change_percent", "strain_along_x_percent", "strain_along_y_percent", "the_Si–Si_bond_that_stretches_most_ang"], "rows": ["0.0 | 0.0 | 0.0 | 0.0 | 0.0 | 0.0 | 2.58", "1.0 | 2.06 | 1.0 | 0.4 | -0.3 | -0.2 | 2.59", "2.5 | 4.97 | 6.3 | 1.1 | -0.8 | -0.6 | 2.605", "5.0 | 9.52 | 24.4 | 2.2 | -1.5 | -1.2 | 2.63", "7.5 | 13.5 | 52.8 | 3.3 | -2.0 | -1.9 | 2.657", "10.0 | 16.8 | 89.5 | 4.5 | -2.6 | -2.5 | 2.683", "12.5 | 19.6 | 133.0 | 5.5 | -3.2 | -3.1 | 2.711", "15.0 | 21.8 | 182.0 | 6.6 | -3.8 | -3.6 | 2.74", "17.5 | 23.3 | 234.4 | 7.4 | -4.6 | -4.2 | 2.769", "20.0 | 24.3 | 289.0 | 8.0 | -5.6 | -4.7 | 2.799", "22.5 | 24.5 | 344.0 | 8.2 | -7.1 | -4.9 | 2.834", "23.8 | 24.1 | 371.0 | 8.0 | -8.1 | -5.0 | 2.852", "25.0 | 23.4 | 397.0 | 7.8 | -9.0 | -5.2 | 2.87"]}, "tests_of_stability_r2SCAN": {"columns": ["strain_percent", "lowest_phonon", "stiffness_of_the_softest_long_wave_GPa"], "rows": ["7.5 | 2.45 THz at Γ | 62.4", "10.0 | 0.86 THz at Γ | 27.3", "12.5 | 2.86i THz at Γ | –", "20.0 | 5.96i THz at Γ | –"]}, "path_PBEsol_strain_percent_and_stress_GPa": "0.0 0.0; 1.0 1.94; 2.5 4.72; 5.0 9.04; 7.5 12.8; 10.0 15.8; 12.5 18.4; 15.0 20.4; 17.5 21.6; 20.0 22.1; 20.6 22.0; 21.2 21.9; 22.5 21.3", "path_RPBE_strain_percent_and_stress_GPa": "0.0 -0.01; 1.0 1.75; 2.5 4.28; 5.0 8.19; 7.5 11.5; 10.0 14.3; 12.5 16.7; 15.0 18.6; 17.5 19.9; 20.0 20.8; 21.0 20.9; 22.5 20.7; 25.0 19.4", "at_the_highest_stress_r2SCAN": {"space_group": "Cmcm (63)", "stresses_xx_yy_zz_yz_xz_xy_GPa_tension_positive": [-0.01, -0.01, 24.5, 0.0, 0.0, 0.0], "bonds_in_the_cell_with_their_lengths_unstrained_and_here_ang": ["4 Si–Si: 2.58 to 2.83", "8 Hf–Si: 2.69 to 2.88", "4 Hf–Si: 2.79 to 2.98", "4 Hf–Si: 2.95 to 3.13", "2 Si–Si: 2.39 to 2.41", "4 Hf–Si: 2.79 to 2.73"], "structure": {"cell_ang": [[-6.778, 0.0, 2.239], [6.778, 0.0, 2.239], [0.0, 3.462, 0.0]], "atoms_ang": ["Hf -5.426 0.866 2.239", "Hf 5.426 2.597 2.239", "Si 3.318 0.866 2.239", "Si -3.318 2.597 2.239", "Si -0.841 0.866 2.239", "Si 0.841 2.597 2.239"]}}, "run_times": ["r²SCAN relaxation of the crystal, in VASP (6 atoms): 1,056 s on 32 vCPUs (AMD EPYC).", "r²SCAN relaxations along the path, in VASP, 2 runs (6 atoms): 379 to 1,217 s each on 32 vCPUs (Intel Xeon).", "r²SCAN single point at the peak, and a trial of moments, in VASP (6 atoms): 203 s on 32 vCPUs (AMD EPYC).", "r²SCAN phonons and stiffness of the unstrained crystal, in VASP (36 atoms): 3,408 s on 32 vCPUs (Intel Xeon).", "r²SCAN phonons and stiffness of the strained crystal, in VASP, 4 runs (36 atoms): 3,247 to 3,972 s each on 32 vCPUs (AMD EPYC, Intel Xeon).", "PBEsol relaxation of the crystal, in VASP (6 atoms): 187 s on 32 vCPUs (Intel Xeon).", "PBEsol relaxations along the path, in VASP (6 atoms): 1,329 s on 32 vCPUs (AMD EPYC).", "RPBE relaxation of the crystal, in VASP (6 atoms): 178 s on 32 vCPUs (AMD EPYC).", "RPBE relaxations along the path, in VASP (6 atoms): 689 s on 32 vCPUs (AMD EPYC)."]}